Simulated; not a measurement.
{"material": "P6₃/mmc Ti(0001) on P-3m1 Pr₂O₃(0001)", "family": "metals on semiconductors and insulators", "design": {"substrate": "Pr2O3", "film": "Ti", "fit": 1}, "method": "One abrupt interface between two stoichiometric slabs in vacuum, at 0 K, with the film strained to the substrate. Indices are on the axes of each space group's standard setting. Each crystal was relaxed beforehand in r²SCAN+rVV10 in VASP. The learned potential PET-MAD ranked its faces and endings, and with D3 chose the arrangement, and but for magnetic metals and some other magnets set the film's thinning and inner displacements and each slab's far face, which DFT holds as they are. r²SCAN+rVV10 in our DFT code (PAW, 480 eV, dipole correction) relaxed up to 6 Å on each side of the interface, and the same atoms of each slab alone, for up to three pairs of endings. The values are those of the pair with the highest work of separation less the cost of its two cuts, which is the potential's less what the bare slabs gain in DFT. Band edges are those of the unstrained bulk crystals in HSE06, plus any spin–orbit shift from r²SCAN in VASP, lined up by the atoms' potentials in each slab's middle, and followed to the interface along any field there.", "check_against_measurements": {"summary": "The barriers were compared with published measurements on 249 pairs, whatever face was measured and with a pair's two barriers related by its measured gap, and were 0.45 eV off for electrons and 0.53 for holes (root mean square), with the largest misses on wide gaps. Their differences between two substrates under one metal beat predicting none, though for electrons only narrowly without the gaps of over 5 eV, but those between two metals on one substrate didn't: they were 0.44 eV off against 0.38, though 70% of those measured at 0.2 eV or more had the right sign. The works were compared with those of 62 pairs, mostly from liquid drops on ceramics or glass and then raised by 28% (the median by which the solid metals' calculated surface energies exceed their liquids' measured surface tensions), and were 0.76 J/m² too high on average, most of all on nitrides, SiC and diamond, and their differences were worse than predicting none (1.04 against 0.54 J/m²). The dipole is unchecked. Where two metals' barriers were calculated to differ by 0.65 eV or more, the measured difference was typically a third of that, so a ranking of metals is the calculation's, and may not hold in real contacts. The 25 electron barriers that were calculated at 0.6 eV or less, with 1.5 eV or more for holes, were 0.5 eV too low on average. About a fifth of the library was added after this comparison: most of its magnets, ordered alloys and semimetals, every crystal of over 24 atoms, and those with Pr, Nd or a noble gas. Eleven electron barriers with those metals, seven of them Cr's, were then 0.77 eV off, or 0.43 without Cr on BN, which was 2.2 eV too low. Three more were stopped unfinished.", "properties": {"electron barrier": {"bar": "missed, with an error in a change of substrate of 0.63 eV, against a bar of 0.40 and 1.31 for predicting no change", "least_change_taken_as_resolved": "0.65 eV"}, "hole barrier": {"bar": "missed, with an error in a change of substrate of 0.80 eV, against a bar of 0.40 and 1.71 for predicting no change", "least_change_taken_as_resolved": "0.8 eV"}}, "failed": {"a barrier's change between two metals on one substrate": "an error of 0.44 eV, against a bar of 0.40 and 0.38 for predicting no change", "work of separation": "an error in a change of 1.04 J/m², against a bar of 0.45 and 0.54 for predicting no change"}}, "known_limit": "Against measurements of liquid metals on crystals with a gap, this method's works of separation did worse than predicting no change. They are those of ideal, clean faces, and can be many times the measured ones, above all on diamond, SiC and nitrides.", "warnings": ["The 4f electrons of Pr are held in the core, as for a trivalent atom, by pslibrary's PAW files with an added f projector that was set by agreement with VASP.", "In real Pr₂O₃, 4f levels can lie inside this gap, which may then be narrower by over 1 eV, with a higher valence edge, and neither code has them.", "Nothing tests how far the two crystals would react in time, or whether this interface could be grown. Other faces, endings or oxygen contents can give very different values."], "substrate": {"formula": "Pr2O3", "space_group": "P-3m1", "lattice_lengths_A": [3.882, 3.882, 6.031], "face": "(0001)", "cells_in_the_ending": 1, "outer_planes_before_relaxing": "O, Pr at 0.6 Å, O at 2.1 Å", "on_the_relaxed_bare_face": "each element's outermost atom lies at a depth of 0.0 Å for O and 0.6 Å for Pr", "hse06_gap_eV": 5.2, "r2scan_rvv10_gap_without_spin_orbit_coupling_eV": 4.14, "spin_orbit_coupling_included": true, "bare_ionisation_energy_eV": 6.63, "bare_electron_affinity_eV": 1.43}, "film": {"formula": "Ti", "space_group": "P6_3/mmc", "lattice_lengths_A": [2.93, 2.93, 4.638], "face": "(0001)", "cells_in_the_ending": 1, "outer_planes_before_relaxing": "Ti, Ti at 2.3 Å", "note": "The lattice lengths are the unstrained crystal's, and the bare levels the strained film's.", "bare_work_function_eV": 4.68}, "fit": "7 cells of Ti(0001) on 4 of Pr₂O₃(0001), with [41-50] along [11-20], in 52.2 Å² and 95 atoms; the film is strained by +0.1% and +0.1% in the plane and +0.0% along its normal", "values": {"electron_barrier_eV": 0.73, "hole_barrier_eV": 4.46, "work_of_separation_J_per_m2": 2.33, "shortest_distance_across_A": 1.96, "interface_dipole_eV": 2.51}, "standard_errors": {}, "definitions": {"electron_barrier_eV": "The substrate's conduction edge less the Fermi level.", "hole_barrier_eV": "The Fermi level less the substrate's valence edge.", "work_of_separation_J_per_m2": "The energy to part the interface into two relaxed slabs, with the film still strained.", "shortest_distance_across_A": "The shortest distance between an atom of the substrate and one of the film.", "interface_dipole_eV": "How far joining raises the film's levels against the substrate's, from where a common vacuum level puts them."}, "search": ["the learned potential PET-MAD, with D3's dispersion, relaxed 32 placings, and has a work of separation of 2.61 J/m² for this one", "Pr₂O₃ ends, before relaxing and in one cell of its face, in O, Pr at 0.6 Å, O at 2.1 Å", "Ti ends, before relaxing and in one cell of its face, in Ti, Ti at 2.3 Å", "the potential has no spin, and was given La in place of Pr"], "other_endings": [], "bonding": "shortest distance across 1.96 Å (Ti–O, the film's atom first); contacts within 1.17 times their covalent radii and 0.7 Å of both atoms' shortest: Ti–O 19.2 per nm² at 1.96–2.23 Å", "structure": {"cell_A": [[7.764, 0.0, 0.0], [-3.882, 6.723, 0.0], [0.0, 0.0, 40.96]], "symbols": "O Pr O Pr O O Pr O Pr O O Pr O Pr O O Pr O Pr O O Pr O Pr O O Pr O Pr O O Pr O Pr O O Pr O Pr O O Pr O Pr O O Pr O Pr O O Pr O Pr O O Pr O Pr O Ti Ti Ti Ti Ti Ti Ti Ti Ti Ti Ti Ti Ti Ti Ti Ti Ti Ti Ti Ti Ti Ti Ti Ti Ti Ti Ti Ti Ti Ti Ti Ti Ti Ti Ti", "substrate_atoms": 60, "positions_from_the_learned_potential_A": [[-0.0, 2.24, 6.57], [1.94, 1.12, 7.22], [0.0, 0.01, 8.78], [-0.0, 2.24, 10.29], [1.94, 1.12, 10.97], [0.0, 2.24, 12.77], [1.94, 1.12, 13.42], [0.0, 0.0, 14.9], [0.0, 2.24, 16.39], [1.94, 1.12, 17.04], [-0.0, 2.25, 18.88], [1.93, 1.12, 19.46], [3.88, 6.72, 21.17], [-0.04, 2.22, 22.51], [2.64, 0.98, 24.0], [-1.94, 5.6, 6.57], [-0.0, 4.48, 7.22], [-1.94, 3.37, 8.78], [-1.94, 5.6, 10.29], [0.0, 4.48, 10.97], [-1.94, 5.6, 12.77], [0.0, 4.48, 13.42], [-1.94, 3.36, 14.9], [-1.94, 5.6, 16.39], [0.0, 4.48, 17.04], [-1.93, 5.6, 18.89], [-0.0, 4.48, 19.5], [5.77, 3.38, 21.16], [-1.92, 5.63, 22.49], [-0.0, 4.47, 23.12], [3.88, 2.24, 6.57], [5.82, 1.12, 7.22], [3.88, 0.01, 8.78], [3.88, 2.24, 10.29], [5.82, 1.12, 10.97], [3.88, 2.24, 12.77], [5.82, 1.12, 13.42], [3.88, -0.0, 14.9], [3.88, 2.24, 16.39], [5.82, 1.12, 17.04], [3.88, 2.24, 18.91], [5.83, 1.11, 19.47], [3.92, 0.03, 21.17], [3.88, 2.24, 22.34], [5.58, 1.82, 24.02], [1.94, 5.6, 6.57], [3.88, 4.48, 7.22], [1.94, 3.37, 8.78], [1.94, 5.6, 10.29], [3.88, 4.48, 10.97], [1.94, 5.6, 12.77], [3.88, 4.48, 13.42], [1.94, 3.36, 14.9], [1.94, 5.6, 16.39], [3.88, 4.48, 17.04], [1.93, 5.6, 18.88], [3.88, 4.5, 19.46], [1.95, 3.31, 21.16], [1.96, 5.57, 22.51], [3.36, 3.92, 24.02], [4.42, 0.64, 34.39], [6.09, 0.32, 32.22], [4.42, 0.65, 29.87], [6.05, 0.34, 27.55], [4.4, 0.61, 25.22], [-2.23, 6.4, 34.39], [-0.57, 6.09, 32.22], [-2.23, 6.41, 29.87], [-0.54, 6.08, 27.52], [-2.22, 6.5, 25.39], [-0.01, 4.48, 34.39], [1.65, 4.17, 32.22], [-0.02, 4.49, 29.87], [1.61, 4.14, 27.52], [-0.02, 4.49, 25.07], [2.76, 5.44, 34.39], [4.42, 5.13, 32.22], [2.76, 5.45, 29.87], [4.41, 5.1, 27.55], [2.82, 5.38, 25.4], [4.98, 3.52, 34.39], [-1.12, 3.21, 32.22], [4.98, 3.53, 29.87], [-1.14, 3.25, 27.52], [5.0, 3.53, 25.22], [-0.57, 1.6, 34.39], [1.1, 1.28, 32.22], [-0.57, 1.61, 29.87], [1.11, 1.29, 27.55], [-0.67, 1.57, 25.4], [2.21, 2.56, 34.39], [3.87, 2.24, 32.22], [2.2, 2.57, 29.87], [3.86, 2.25, 27.41], [2.18, 2.59, 25.22]], "relaxed_positions_A": [[-0.0, 2.24, 6.57], [1.94, 1.12, 7.22], [0.0, 0.01, 8.78], [-0.0, 2.24, 10.29], [1.94, 1.12, 10.97], [0.0, 2.24, 12.77], [1.94, 1.12, 13.42], [0.0, 0.0, 14.9], [0.0, 2.24, 16.39], [1.94, 1.12, 17.04], [-0.0, 2.25, 18.8], [1.93, 1.13, 19.45], [3.88, 6.72, 21.01], [-0.05, 2.21, 22.43], [2.6, 0.95, 23.91], [-1.94, 5.6, 6.57], [-0.0, 4.48, 7.22], [-1.94, 3.37, 8.78], [-1.94, 5.6, 10.29], [0.0, 4.48, 10.97], [-1.94, 5.6, 12.77], [0.0, 4.48, 13.42], [-1.94, 3.36, 14.9], [-1.94, 5.6, 16.39], [0.0, 4.48, 17.04], [-1.93, 5.6, 18.81], [0.0, 4.48, 19.5], [5.73, 3.4, 21.03], [-1.92, 5.66, 22.41], [0.0, 4.47, 23.0], [3.88, 2.24, 6.57], [5.82, 1.12, 7.22], [3.88, 0.01, 8.78], [3.88, 2.24, 10.29], [5.82, 1.12, 10.97], [3.88, 2.24, 12.77], [5.82, 1.12, 13.42], [3.88, 0.0, 14.9], [3.88, 2.24, 16.39], [5.82, 1.12, 17.04], [3.88, 2.24, 18.82], [5.82, 1.11, 19.45], [3.97, 0.06, 21.03], [3.87, 2.25, 22.34], [5.62, 1.83, 23.93], [1.94, 5.6, 6.57], [3.88, 4.48, 7.22], [1.94, 3.37, 8.78], [1.94, 5.6, 10.29], [3.88, 4.48, 10.97], [1.94, 5.6, 12.77], [3.88, 4.48, 13.42], [1.94, 3.36, 14.9], [1.94, 5.6, 16.39], [3.88, 4.48, 17.04], [1.93, 5.59, 18.8], [3.89, 4.49, 19.45], [1.95, 3.26, 21.02], [1.98, 5.58, 22.42], [3.32, 3.96, 23.94], [4.41, 0.64, 34.3], [6.08, 0.32, 32.13], [4.41, 0.64, 29.78], [6.05, 0.35, 27.49], [4.42, 0.6, 25.15], [-2.24, 6.4, 34.3], [-0.58, 6.08, 32.13], [-2.24, 6.41, 29.78], [-0.52, 6.07, 27.45], [-2.23, 6.47, 25.33], [-0.02, 4.48, 34.3], [1.64, 4.16, 32.13], [-0.03, 4.49, 29.78], [1.59, 4.11, 27.45], [-0.02, 4.49, 24.97], [2.75, 5.44, 34.3], [4.41, 5.12, 32.13], [2.75, 5.45, 29.78], [4.4, 5.1, 27.49], [2.79, 5.4, 25.35], [4.97, 3.52, 34.3], [-1.13, 3.2, 32.13], [4.97, 3.52, 29.78], [-1.16, 3.27, 27.45], [5.0, 3.55, 25.15], [-0.58, 1.6, 34.3], [1.09, 1.28, 32.13], [-0.58, 1.6, 29.78], [1.11, 1.29, 27.49], [-0.65, 1.58, 25.34], [2.2, 2.56, 34.3], [3.86, 2.24, 32.13], [2.19, 2.56, 29.78], [3.86, 2.25, 27.35], [2.16, 2.57, 25.16]], "largest_force_eV_per_A": 0.054}, "run_times": ["structure search with the learned potential PET-MAD and D3 (95 atoms): 184 s on 16 vCPUs (AMD EPYC).", "r²SCAN+rVV10 potentials and edges of a bulk crystal in our DFT code (5 atoms): 10 s on 16 vCPUs (Intel Xeon).", "HSE06 band edges of a bulk crystal in our DFT code (5 atoms): 28 s on 16 vCPUs (Intel Xeon).", "r²SCAN+rVV10 relaxation of a slab in our DFT code, 3 runs (35 to 95 atoms): 52 to 371 s each on 16 vCPUs (AMD EPYC).", "r²SCAN+rVV10 single point of a slab in our DFT code, 3 runs (35 to 95 atoms): 50 to 308 s each on 16 vCPUs (AMD EPYC)."]}